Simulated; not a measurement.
{"material": "I4/mmm MoSi₂(001) on P2/c InTaO₄(010)", "family": "metals on semiconductors and insulators", "design": {"substrate": "InTaO4", "film": "MoSi2", "fit": 1}, "method": "One abrupt interface between two stoichiometric slabs in vacuum, at 0 K, with the film strained to the substrate. Each crystal was relaxed beforehand in r²SCAN+rVV10 in VASP. The learned potential PET-MAD ranked its faces and endings, and with D3 chose the arrangement, and but for a ferromagnet set the film's thinning and inner displacements and each slab's far face, which DFT holds as they are. r²SCAN+rVV10 in our DFT code (PAW, 480 eV, dipole correction) relaxed up to 6 Å on each side of the interface, and the same atoms of each slab alone, for up to three pairs of endings. The values are those of the pair with the highest work of separation less what its two cuts cost in the potential. Band edges are those of the unstrained bulk crystals in HSE06, plus any spin–orbit shift from r²SCAN in VASP, lined up by the atoms' potentials in each slab's middle, and followed to the interface along any field there.", "check_against_measurements": {"summary": "The barriers were compared with published measurements on 249 pairs, whatever face was measured and with a pair's two barriers related by its measured gap, and were 0.45 eV off for electrons and 0.53 for holes (root mean square), with the largest misses on wide gaps. Their differences between two substrates under one metal beat predicting none, though for electrons only narrowly without the gaps of over 5 eV, but those between two metals on one substrate didn't: they were 0.44 eV off against 0.38, though 70% of those measured at 0.2 eV or more had the right sign. The works were compared with those of 62 pairs, mostly from liquid drops on ceramics or glass and then raised by 28% (the median by which the solid metals' calculated surface energies exceed their liquids' measured surface tensions), and were 0.76 J/m² too high on average, most of all on nitrides, SiC and diamond, and their differences were worse than predicting none (1.04 against 0.54 J/m²). The dipole is unchecked. Where two metals' barriers were calculated to differ by 0.65 eV or more, the measured difference was typically a third of that, so a ranking of metals is the calculation's, and may not hold in real contacts. The 25 electron barriers that were calculated at 0.6 eV or less, with 1.5 eV or more for holes, were 0.5 eV too low on average. About a fifth of the library was added after this comparison: most of its magnets, ordered alloys and semimetals, every crystal of over 24 atoms, and those with Pr, Nd or a noble gas. Eleven electron barriers with those metals, seven of them Cr's, were then 0.77 eV off, or 0.43 without Cr on BN, which was 2.2 eV too low. Three more were stopped unfinished.", "properties": {"electron barrier": {"bar": "missed, with an error in a change of substrate of 0.63 eV, against a bar of 0.40 and 1.31 for predicting no change", "least_change_taken_as_resolved": "0.65 eV"}, "hole barrier": {"bar": "missed, with an error in a change of substrate of 0.80 eV, against a bar of 0.40 and 1.71 for predicting no change", "least_change_taken_as_resolved": "0.8 eV"}}, "failed": {"a barrier's change between two metals on one substrate": "an error of 0.44 eV, against a bar of 0.40 and 0.38 for predicting no change", "work of separation": "an error in a change of 1.04 J/m², against a bar of 0.45 and 0.54 for predicting no change"}}, "known_limit": "Against measurements of liquid metals on crystals with a gap, this method's works of separation did worse than predicting no change. They are those of ideal, clean faces, and can be many times the measured ones, above all on diamond, SiC and nitrides.", "warnings": ["Nothing tests whether the two crystals would react, or whether this interface could be grown. Other faces, endings or oxygen contents can give very different values."], "substrate": {"formula": "InTaO4", "space_group": "P2/c", "lattice_lengths_A": [4.837, 5.782, 5.162], "face": "(010)", "cells_in_the_ending": 1, "outer_planes_before_relaxing": "O₂, In at 0.3 Å, Ta at 1.2 Å, O₂ at 1.6 Å", "hse06_gap_eV": 5.36, "spin_orbit_coupling_included": true, "bare_ionisation_energy_eV": 8.05, "bare_electron_affinity_eV": 2.69}, "film": {"formula": "MoSi2", "space_group": "I4/mmm", "lattice_lengths_A": [3.198, 3.198, 7.817], "face": "(001)", "cells_in_the_ending": 1, "outer_planes_before_relaxing": "Si, Mo at 1.3 Å, Si at 2.6 Å", "bare_work_function_eV": 4.6}, "fit": "5 cells of MoSi₂(001) on 2 of InTaO₄(010), with [2-10] along [101], in 49.9 Å² and 141 atoms; the film is strained by +2.3% and −4.5% in the plane and +0.9% along its normal", "values": {"electron_barrier_eV": 1.01, "hole_barrier_eV": 4.35, "work_of_separation_J_per_m2": 1.98, "shortest_distance_across_A": 1.71, "interface_dipole_eV": 0.89}, "standard_errors": {}, "definitions": {"electron_barrier_eV": "The substrate's conduction edge less the Fermi level.", "hole_barrier_eV": "The Fermi level less the substrate's valence edge.", "work_of_separation_J_per_m2": "The energy to part the interface into two relaxed slabs, with the film still strained.", "shortest_distance_across_A": "The shortest distance between an atom of the substrate and one of the film.", "interface_dipole_eV": "How far joining raises the film's levels against the substrate's, from where a common vacuum level puts them."}, "search": ["the learned potential PET-MAD, with D3's dispersion, relaxed 32 placings, and has a work of separation of 2.01 J/m² for this one", "InTaO₄ ends, before relaxing and in one cell of its face, in O₂, In at 0.3 Å, Ta at 1.2 Å, O₂ at 1.6 Å", "MoSi₂ ends, before relaxing and in one cell of its face, in Si, Mo at 1.3 Å, Si at 2.6 Å"], "other_endings": [], "bonding": "shortest distance across 1.71 Å (Si–O, the film's atom first); contacts within 1.17 times their covalent radii and 0.7 Å of both atoms' shortest: Si–O 6.0 per nm² at 1.71–1.78 Å, Si–In 4.0 per nm² at 2.48–2.60 Å", "structure": {"cell_A": [[-4.718, 5.161, 0.0], [-4.957, -5.161, 0.0], [0.0, 0.0, 48.0]], "symbols": "O O In Ta O O O O Ta In O O O O In Ta O O O O Ta In O O O O In Ta O O O O Ta In O O O O In Ta O O O O Ta In O O O O In Ta O O O O Ta In O O O O In Ta O O O O Ta In O O O O In Ta O O O O Ta In O O O O In Ta O O O O Ta In O O Si Mo Si Si Mo Si Si Mo Si Si Mo Si Si Mo Si Si Mo Si Si Mo Si Si Mo Si Si Mo Si Si Mo Si Si Mo Si Si Mo Si Si Mo Si Si Mo Si Si Mo Si", "substrate_atoms": 96, "positions_from_the_learned_potential_A": [[-3.53, 2.28, 7.03], [-1.25, 0.31, 7.03], [-4.75, 3.88, 7.57], [-2.39, 1.29, 8.15], [-8.32, -0.27, 8.67], [-6.25, -2.31, 8.67], [-1.37, 0.31, 9.82], [-3.41, 2.28, 9.82], [-7.29, -1.29, 10.27], [-4.81, 1.29, 11.07], [-6.05, -2.07, 11.45], [-8.52, -0.51, 11.45], [-3.63, 2.07, 12.8], [-1.15, 0.51, 12.8], [-4.75, 3.87, 13.14], [-2.39, 1.29, 14.0], [-8.3, -0.33, 14.41], [-6.27, -2.25, 14.41], [-1.37, 0.33, 15.59], [-3.41, 2.25, 15.59], [-7.29, -1.29, 16.01], [-4.81, 1.29, 16.87], [-6.05, -2.07, 17.21], [-8.52, -0.51, 17.21], [-3.63, 2.07, 18.58], [-1.15, 0.51, 18.58], [-4.75, 3.87, 18.92], [-2.39, 1.29, 19.78], [-8.3, -0.33, 20.2], [-6.27, -2.25, 20.2], [-1.37, 0.33, 21.38], [-3.41, 2.25, 21.38], [-7.29, -1.29, 21.79], [-4.81, 1.29, 22.65], [-6.05, -2.07, 22.99], [-8.52, -0.51, 22.99], [-3.65, 2.06, 24.38], [-1.17, 0.5, 24.42], [-4.74, 3.88, 24.68], [-2.42, 1.31, 25.58], [-8.31, -0.28, 26.01], [-6.24, -2.26, 25.88], [-1.5, 0.28, 27.2], [-3.42, 2.37, 27.1], [-7.12, -1.28, 27.48], [-4.71, 1.35, 28.47], [-6.01, -2.16, 28.6], [-7.87, -0.29, 28.98], [-3.65, -2.88, 7.03], [-6.09, 0.31, 7.03], [-4.87, -1.29, 7.57], [-7.23, 1.29, 8.15], [-3.48, -0.27, 8.67], [-6.13, 2.85, 8.67], [-6.21, 0.31, 9.82], [-3.53, -2.88, 9.82], [-2.45, -1.29, 10.27], [-4.93, -3.87, 11.07], [-5.93, 3.09, 11.45], [-3.69, -0.51, 11.45], [-3.75, -3.09, 12.8], [-5.99, 0.51, 12.8], [-4.87, -1.29, 13.14], [-7.23, 1.29, 14.0], [-3.47, -0.33, 14.41], [-6.15, 2.91, 14.41], [-6.21, 0.33, 15.59], [-3.53, -2.91, 15.59], [-2.45, -1.29, 16.01], [-4.93, -3.87, 16.87], [-5.93, 3.09, 17.21], [-3.69, -0.51, 17.21], [-3.75, -3.09, 18.58], [-5.99, 0.51, 18.58], [-4.87, -1.29, 18.92], [-7.23, 1.29, 19.78], [-3.47, -0.33, 20.2], [-6.15, 2.91, 20.2], [-6.21, 0.33, 21.38], [-3.53, -2.91, 21.38], [-2.45, -1.29, 21.79], [-4.93, -3.87, 22.65], [-5.93, 3.09, 22.99], [-3.69, -0.51, 22.99], [-3.72, -3.09, 24.36], [-5.99, 0.5, 24.35], [-4.85, -1.29, 24.61], [-7.21, 1.28, 25.54], [-3.56, -0.33, 26.03], [-6.17, 2.94, 26.04], [-6.06, 0.38, 27.12], [-3.57, -2.98, 27.13], [-2.59, -1.33, 27.5], [-4.93, -3.99, 28.38], [-6.22, 3.03, 28.95], [-3.84, -0.83, 28.9], [-4.51, -1.19, 40.97], [-6.47, -2.23, 39.7], [-4.51, -1.19, 38.45], [-2.56, -0.16, 37.14], [-4.52, -1.19, 35.85], [-6.48, -2.21, 34.54], [-4.52, -1.18, 33.23], [-6.47, -2.21, 31.96], [-4.33, -1.13, 30.56], [-3.47, 1.9, 40.97], [-5.43, 0.87, 39.7], [-3.47, 1.9, 38.45], [-6.48, -2.22, 37.14], [-3.48, 1.91, 35.85], [-5.43, 0.87, 34.55], [-3.48, 1.9, 33.24], [-5.45, 0.85, 31.92], [-3.46, 1.91, 30.67], [-6.35, 2.93, 40.97], [-3.59, -3.26, 39.7], [-6.35, 2.93, 38.45], [-4.4, 3.97, 37.14], [-6.36, 2.94, 35.85], [-3.6, -3.25, 34.56], [-6.36, 2.92, 33.27], [-3.6, -3.23, 31.97], [-6.34, 2.99, 30.67], [-5.55, -4.29, 40.97], [-2.56, -0.16, 39.7], [-5.55, -4.29, 38.45], [-3.6, -3.25, 37.14], [-5.56, -4.29, 35.85], [-2.56, -0.16, 34.56], [-5.54, -4.26, 33.27], [-2.54, -0.15, 32.03], [-5.56, -4.38, 30.74], [-7.39, -0.16, 40.97], [-4.39, 3.97, 39.7], [-7.39, -0.16, 38.45], [-5.44, 0.88, 37.14], [-7.4, -0.16, 35.85], [-4.4, 3.97, 34.56], [-7.39, -0.15, 33.25], [-4.41, 3.94, 32.05], [-7.54, -0.16, 30.64]], "relaxed_positions_A": [[-3.53, 2.28, 7.03], [-1.25, 0.31, 7.03], [-4.75, 3.88, 7.57], [-2.39, 1.29, 8.15], [-8.32, -0.27, 8.67], [-6.25, -2.31, 8.67], [-1.37, 0.31, 9.82], [-3.41, 2.28, 9.82], [-7.29, -1.29, 10.27], [-4.81, 1.29, 11.07], [-6.05, -2.07, 11.45], [-8.52, -0.51, 11.45], [-3.63, 2.07, 12.8], [-1.15, 0.51, 12.8], [-4.75, 3.87, 13.14], [-2.39, 1.29, 14.0], [-8.3, -0.33, 14.41], [-6.27, -2.25, 14.41], [-1.37, 0.33, 15.59], [-3.41, 2.25, 15.59], [-7.29, -1.29, 16.01], [-4.81, 1.29, 16.87], [-6.05, -2.07, 17.21], [-8.52, -0.51, 17.21], [-3.63, 2.07, 18.58], [-1.15, 0.51, 18.58], [-4.75, 3.87, 18.92], [-2.39, 1.29, 19.78], [-8.3, -0.33, 20.2], [-6.27, -2.25, 20.2], [-1.37, 0.33, 21.38], [-3.41, 2.25, 21.38], [-7.29, -1.29, 21.79], [-4.81, 1.29, 22.65], [-6.05, -2.07, 22.99], [-8.52, -0.51, 22.99], [-3.66, 2.06, 24.35], [-1.18, 0.5, 24.38], [-4.75, 3.87, 24.73], [-2.42, 1.3, 25.58], [-8.33, -0.28, 26.01], [-6.25, -2.27, 25.89], [-1.48, 0.28, 27.15], [-3.43, 2.36, 27.08], [-7.13, -1.3, 27.52], [-4.74, 1.33, 28.52], [-5.98, -2.15, 28.59], [-7.86, -0.29, 29.01], [-3.65, -2.88, 7.03], [-6.09, 0.31, 7.03], [-4.87, -1.29, 7.57], [-7.23, 1.29, 8.15], [-3.48, -0.27, 8.67], [-6.13, 2.85, 8.67], [-6.21, 0.31, 9.82], [-3.53, -2.88, 9.82], [-2.45, -1.29, 10.27], [-4.93, -3.87, 11.07], [-5.93, 3.09, 11.45], [-3.69, -0.51, 11.45], [-3.75, -3.09, 12.8], [-5.99, 0.51, 12.8], [-4.87, -1.29, 13.14], [-7.23, 1.29, 14.0], [-3.47, -0.33, 14.41], [-6.15, 2.91, 14.41], [-6.21, 0.33, 15.59], [-3.53, -2.91, 15.59], [-2.45, -1.29, 16.01], [-4.93, -3.87, 16.87], [-5.93, 3.09, 17.21], [-3.69, -0.51, 17.21], [-3.75, -3.09, 18.58], [-5.99, 0.51, 18.58], [-4.87, -1.29, 18.92], [-7.23, 1.29, 19.78], [-3.47, -0.33, 20.2], [-6.15, 2.91, 20.2], [-6.21, 0.33, 21.38], [-3.53, -2.91, 21.38], [-2.45, -1.29, 21.79], [-4.93, -3.87, 22.65], [-5.93, 3.09, 22.99], [-3.69, -0.51, 22.99], [-3.72, -3.09, 24.35], [-6.01, 0.5, 24.32], [-4.86, -1.29, 24.66], [-7.21, 1.27, 25.55], [-3.56, -0.32, 26.02], [-6.18, 2.91, 26.03], [-6.08, 0.36, 27.09], [-3.56, -2.98, 27.14], [-2.59, -1.33, 27.52], [-4.95, -4.0, 28.39], [-6.18, 3.13, 28.95], [-3.82, -0.84, 28.91], [-4.48, -1.18, 41.01], [-6.44, -2.21, 39.74], [-4.48, -1.18, 38.49], [-2.52, -0.14, 37.18], [-4.48, -1.17, 35.9], [-6.44, -2.2, 34.59], [-4.5, -1.15, 33.25], [-6.42, -2.19, 31.97], [-4.33, -1.11, 30.59], [-3.44, 1.92, 41.01], [-5.4, 0.89, 39.74], [-3.44, 1.92, 38.49], [-6.44, -2.2, 37.18], [-3.44, 1.92, 35.9], [-5.4, 0.89, 34.59], [-3.44, 1.91, 33.25], [-5.45, 0.86, 31.87], [-3.41, 1.92, 30.68], [-6.32, 2.95, 41.01], [-3.56, -3.24, 39.74], [-6.32, 2.95, 38.49], [-4.36, 3.99, 37.18], [-6.32, 2.96, 35.9], [-3.56, -3.23, 34.59], [-6.34, 2.95, 33.28], [-3.57, -3.21, 31.97], [-6.27, 3.04, 30.69], [-5.52, -4.27, 41.01], [-2.52, -0.15, 39.74], [-5.52, -4.27, 38.49], [-3.56, -3.24, 37.18], [-5.52, -4.27, 35.9], [-2.52, -0.14, 34.6], [-5.51, -4.27, 33.28], [-2.51, -0.12, 32.05], [-5.52, -4.4, 30.78], [-7.35, -0.14, 41.01], [-4.36, 3.98, 39.74], [-7.36, -0.14, 38.49], [-5.4, 0.89, 37.18], [-7.36, -0.14, 35.9], [-4.36, 3.99, 34.61], [-7.34, -0.14, 33.26], [-4.36, 3.95, 32.08], [-7.52, -0.15, 30.67]], "largest_force_eV_per_A": 0.074}, "run_times": ["structure search with the learned potential PET-MAD and D3 (141 atoms): 260 s on 16 vCPUs (AMD EPYC).", "r²SCAN+rVV10 potentials and edges of a bulk crystal in our DFT code (12 atoms): 5 s on 16 vCPUs (AMD EPYC).", "HSE06 band edges of a bulk crystal in our DFT code (12 atoms): 8 s on 16 vCPUs (AMD EPYC).", "r²SCAN+rVV10 relaxation of a slab in our DFT code, 3 runs (45 to 141 atoms): 27 to 166 s each on 16 vCPUs (AMD EPYC, Intel Xeon).", "r²SCAN+rVV10 single point of a slab in our DFT code (141 atoms): 173 s on 60 vCPUs (AMD EPYC).", "r²SCAN+rVV10 single point of a slab in our DFT code, 2 runs (45 to 96 atoms): 29 to 158 s each on 16 vCPUs (AMD EPYC)."]}